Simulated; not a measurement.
{"material": "Fm-3m Rh₂P(111) on Fm-3m K₂PtCl₆(111)", "family": "metals on semiconductors and insulators", "design": {"substrate": "K2PtCl6", "film": "Rh2P", "fit": 1}, "method": "One abrupt interface between two stoichiometric slabs in vacuum, at 0 K, with the film strained to the substrate. Indices are on the axes of each space group's standard setting. Each crystal was relaxed beforehand in r²SCAN+rVV10 in VASP. The learned potential PET-MAD ranked its faces and endings, and with D3 chose the arrangement, and but for magnetic metals and some other magnets set the film's thinning and inner displacements and each slab's far face, which DFT holds as they are. r²SCAN+rVV10 in our DFT code (PAW, 480 eV, dipole correction) relaxed up to 6 Å on each side of the interface, and the same atoms of each slab alone, for up to three pairs of endings. The values are those of the pair with the highest work of separation less the cost of its two cuts, which is the potential's less what the bare slabs gain in DFT. Band edges are those of the unstrained bulk crystals in HSE06, plus any spin–orbit shift from r²SCAN in VASP, lined up by the atoms' potentials in each slab's middle, and followed to the interface along any field there.", "check_against_measurements": {"summary": "The barriers were compared with published measurements on 249 pairs, whatever face was measured and with a pair's two barriers related by its measured gap, and were 0.45 eV off for electrons and 0.53 for holes (root mean square), with the largest misses on wide gaps. Their differences between two substrates under one metal beat predicting none, though for electrons only narrowly without the gaps of over 5 eV, but those between two metals on one substrate didn't: they were 0.44 eV off against 0.38, though 70% of those measured at 0.2 eV or more had the right sign. The works were compared with those of 62 pairs, mostly from liquid drops on ceramics or glass and then raised by 28% (the median by which the solid metals' calculated surface energies exceed their liquids' measured surface tensions), and were 0.76 J/m² too high on average, most of all on nitrides, SiC and diamond, and their differences were worse than predicting none (1.04 against 0.54 J/m²). The dipole is unchecked. Where two metals' barriers were calculated to differ by 0.65 eV or more, the measured difference was typically a third of that, so a ranking of metals is the calculation's, and may not hold in real contacts. The 25 electron barriers that were calculated at 0.6 eV or less, with 1.5 eV or more for holes, were 0.5 eV too low on average. About a fifth of the library was added after this comparison: most of its magnets, ordered alloys and semimetals, every crystal of over 24 atoms, and those with Pr, Nd or a noble gas. Eleven electron barriers with those metals, seven of them Cr's, were then 0.77 eV off, or 0.43 without Cr on BN, which was 2.2 eV too low. Three more were stopped unfinished.", "properties": {"electron barrier": {"bar": "missed, with an error in a change of substrate of 0.63 eV, against a bar of 0.40 and 1.31 for predicting no change", "least_change_taken_as_resolved": "0.65 eV"}, "hole barrier": {"bar": "missed, with an error in a change of substrate of 0.80 eV, against a bar of 0.40 and 1.71 for predicting no change", "least_change_taken_as_resolved": "0.8 eV"}}, "failed": {"a barrier's change between two metals on one substrate": "an error of 0.44 eV, against a bar of 0.40 and 0.38 for predicting no change", "work of separation": "an error in a change of 1.04 J/m², against a bar of 0.45 and 0.54 for predicting no change"}}, "known_limit": "Against measurements of liquid metals on crystals with a gap, this method's works of separation did worse than predicting no change. They are those of ideal, clean faces, and can be many times the measured ones, above all on diamond, SiC and nitrides. Our DFT code often warns that a k-mesh, which is shifted off Γ, lacks the crystal's symmetry. For 107 bulk crystals with that warning, the HSE06 gaps were within 0.1 eV of VASP's. Its effect on the slabs is untested.", "warnings": ["Nothing tests how far the two crystals would react in time, or whether this interface could be grown. Other faces, endings or oxygen contents can give very different values."], "caution": "Some of these results are doubtful; see the notes after them.", "substrate": {"formula": "K2PtCl6", "space_group": "Fm-3m", "lattice_lengths_A": [9.662, 9.662, 9.662], "face": "(111)", "cells_in_the_ending": 1, "outer_planes_before_relaxing": "KCl₃, Pt at 1.4 Å, KCl₃ at 2.8 Å", "on_the_relaxed_bare_face": "each element's outermost atom lies at a depth of 0.0 Å for Cl, 0.2 Å for K and 1.3 Å for Pt", "hse06_gap_eV": 2.92, "r2scan_rvv10_gap_without_spin_orbit_coupling_eV": 1.95, "spin_orbit_coupling_included": true, "bare_ionisation_energy_eV": 7.5, "bare_electron_affinity_eV": 4.57}, "film": {"formula": "Rh2P", "space_group": "Fm-3m", "lattice_lengths_A": [5.498, 5.498, 5.498], "face": "(111)", "cells_in_the_ending": 1, "outer_planes_before_relaxing": "Rh, P at 0.8 Å, Rh at 1.6 Å", "on_the_relaxed_bare_face": "each element's outermost atom lies at a depth of 0.0 Å for Rh and 0.7 Å for P", "note": "The lattice lengths are the unstrained crystal's, and the bare levels the strained film's.", "bare_work_function_eV": 4.72}, "fit": "3 cells of Rh₂P(111) on 1 of K₂PtCl₆(111), with [11-2] along [10-1], in 40.4 Å² and 72 atoms; the film is strained by +1.5% and +1.5% in the plane and −1.6% along its normal", "values": {"electron_barrier_eV": 0.4, "hole_barrier_eV": 2.52, "work_of_separation_J_per_m2": 0.89, "shortest_distance_across_A": 2.45, "interface_dipole_eV": -0.26}, "standard_errors": {"electron_barrier_eV": 0.2, "hole_barrier_eV": 0.2, "interface_dipole_eV": 0.2}, "definitions": {"electron_barrier_eV": "The substrate's conduction edge less the Fermi level.", "hole_barrier_eV": "The Fermi level less the substrate's valence edge.", "work_of_separation_J_per_m2": "The energy to part the interface into two relaxed slabs, with the film still strained.", "shortest_distance_across_A": "The shortest distance between an atom of the substrate and one of the film.", "interface_dipole_eV": "How far joining raises the film's levels against the substrate's, from where a common vacuum level puts them.", "standard_errors": "Rough allowances for tied endings, a field in a slab, charge in r²SCAN's bands or a semimetal's gap on the k-mesh. They aren't statistical, and leave out the method's own error."}, "search": ["the learned potential PET-MAD, with D3's dispersion, relaxed 32 placings, and has a work of separation of 1.07 J/m² for this one", "K₂PtCl₆ ends, before relaxing and in one cell of its face, in KCl₃, Pt at 1.4 Å, KCl₃ at 2.8 Å", "Rh₂P ends, before relaxing and in one cell of its face, in Rh, P at 0.8 Å, Rh at 1.6 Å"], "other_endings": [], "bonding": "shortest distance across 2.45 Å (Rh–Cl, the film's atom first); contacts within 1.17 times their covalent radii and 0.7 Å of both atoms' shortest: Rh–Cl 7.4 per nm² at 2.45 Å, P–K 2.5 per nm² at 3.56 Å", "structure": {"cell_A": [[6.832, 0.0, 0.0], [-3.416, 5.917, 0.0], [0.0, 0.0, 46.08]], "symbols": "K Cl Cl Cl Pt Cl Cl Cl K K Cl Cl Cl Pt Cl Cl Cl K K Cl Cl Cl Pt Cl Cl Cl K K Cl Cl Cl Pt Cl Cl Cl K Rh P Rh Rh P Rh Rh P Rh Rh P Rh Rh P Rh Rh P Rh Rh P Rh Rh P Rh Rh P Rh Rh P Rh Rh P Rh Rh P Rh", "substrate_atoms": 36, "positions_from_the_learned_potential_A": [[0.0, 3.94, 6.91], [5.18, 0.95, 6.7], [3.42, 4.0, 6.7], [1.66, 0.96, 6.7], [-3.41, 5.92, 8.03], [-1.77, 4.97, 9.4], [0.0, 1.89, 9.4], [1.79, 4.97, 9.4], [3.42, 1.97, 9.48], [0.0, 0.0, 12.26], [1.77, 2.92, 12.31], [3.42, 0.07, 12.31], [5.06, 2.92, 12.31], [3.42, 1.97, 13.65], [5.06, 1.02, 15.0], [3.42, 3.87, 15.0], [1.77, 1.02, 15.0], [0.0, 3.94, 15.05], [3.42, 1.97, 17.84], [-1.65, 4.89, 17.89], [-0.0, 2.04, 17.89], [1.65, 4.89, 17.89], [0.0, 3.94, 19.23], [1.65, 2.99, 20.58], [-0.0, 5.84, 20.58], [-1.65, 2.99, 20.58], [0.0, 0.0, 20.63], [-0.01, 3.95, 23.16], [5.32, 1.16, 23.58], [3.15, 4.05, 23.57], [1.73, 0.73, 23.57], [6.82, 0.01, 24.96], [-1.89, 4.7, 26.32], [0.27, 1.95, 26.32], [1.56, 5.2, 26.32], [3.4, 1.99, 25.84], [5.68, 1.98, 39.38], [-0.02, 3.95, 38.7], [4.54, 3.95, 37.9], [-0.02, 3.95, 36.34], [4.53, 3.96, 35.57], [5.68, 1.98, 34.81], [4.54, 3.96, 33.24], [5.67, 1.98, 32.47], [-0.02, 3.95, 31.7], [5.65, 1.98, 30.15], [-0.01, 3.95, 29.37], [-2.28, 3.98, 28.6], [2.26, 3.95, 39.38], [6.81, 0.01, 38.7], [4.54, 0.01, 37.9], [6.81, 0.01, 36.34], [4.53, 0.01, 35.57], [2.26, 3.95, 34.81], [4.54, 0.0, 33.24], [2.26, 3.95, 32.47], [6.82, 0.01, 31.71], [2.27, 3.92, 30.15], [6.82, 0.01, 29.39], [1.14, 5.89, 28.6], [2.26, 0.01, 39.38], [3.4, 1.98, 38.7], [1.12, 1.98, 37.9], [3.4, 1.98, 36.34], [1.12, 1.98, 35.57], [2.26, 0.01, 34.81], [1.12, 1.98, 33.24], [2.27, 0.02, 32.47], [3.4, 1.98, 31.72], [2.28, 0.03, 30.15], [3.4, 1.98, 29.32], [1.09, 1.98, 28.61]], "relaxed_positions_A": [[0.0, 3.94, 6.91], [5.18, 0.95, 6.7], [3.42, 4.0, 6.7], [1.66, 0.96, 6.7], [-3.41, 5.92, 8.03], [-1.77, 4.97, 9.4], [0.0, 1.89, 9.4], [1.79, 4.97, 9.4], [3.42, 1.97, 9.48], [0.0, 0.0, 12.26], [1.77, 2.92, 12.31], [3.42, 0.07, 12.31], [5.06, 2.92, 12.31], [3.42, 1.97, 13.65], [5.06, 1.02, 15.0], [3.42, 3.87, 15.0], [1.77, 1.02, 15.0], [0.0, 3.94, 15.05], [3.42, 1.97, 17.84], [-1.65, 4.89, 17.89], [0.0, 2.04, 17.89], [1.65, 4.89, 17.89], [0.0, 3.94, 19.23], [1.65, 2.99, 20.58], [0.0, 5.84, 20.58], [-1.65, 2.99, 20.58], [0.0, 0.0, 20.63], [-0.01, 3.95, 23.28], [5.31, 1.17, 23.51], [3.15, 4.03, 23.51], [1.75, 0.73, 23.52], [6.82, 0.0, 24.92], [-1.9, 4.69, 26.29], [0.29, 1.95, 26.3], [1.57, 5.22, 26.29], [3.4, 1.98, 25.77], [5.68, 1.98, 39.39], [-0.01, 3.95, 38.7], [4.55, 3.96, 37.9], [-0.01, 3.96, 36.35], [4.54, 3.96, 35.58], [5.68, 1.98, 34.82], [4.54, 3.95, 33.24], [5.68, 1.98, 32.48], [-0.02, 3.95, 31.7], [5.66, 1.99, 30.14], [-0.02, 3.95, 29.34], [-2.29, 3.96, 28.6], [2.27, 3.95, 39.39], [6.82, 0.01, 38.7], [4.55, 0.01, 37.9], [6.82, 0.01, 36.35], [4.54, 0.01, 35.58], [2.27, 3.96, 34.82], [4.54, 0.01, 33.24], [2.26, 3.95, 32.48], [6.82, 0.0, 31.7], [2.27, 3.93, 30.15], [6.82, 0.01, 29.39], [1.13, 5.91, 28.6], [2.27, 0.01, 39.39], [3.41, 1.98, 38.7], [1.13, 1.98, 37.9], [3.41, 1.98, 36.35], [1.13, 1.99, 35.58], [2.27, 0.01, 34.82], [1.13, 1.98, 33.24], [2.27, 0.01, 32.47], [3.4, 1.98, 31.7], [2.28, 0.02, 30.14], [3.4, 1.98, 29.33], [1.11, 1.99, 28.6]], "largest_force_eV_per_A": 0.011}, "notes_on_the_results": {"warnings": ["The Fermi level has reached r²SCAN's own conduction band, whose carriers hold it back, so the barriers are less sure. The edges are read just behind the relaxed atoms."]}, "run_times": ["structure search with the learned potential PET-MAD and D3 (72 atoms): 126 s on 16 vCPUs (AMD EPYC).", "r²SCAN+rVV10 potentials and edges of a bulk crystal in our DFT code (9 atoms): 11 s on 16 vCPUs (AMD EPYC).", "HSE06 band edges of a bulk crystal in our DFT code (9 atoms): 14 s on 16 vCPUs (AMD EPYC).", "r²SCAN+rVV10 relaxation of a slab in our DFT code, 3 runs (36 to 72 atoms): 36 to 259 s each on 16 vCPUs (Intel Xeon).", "r²SCAN+rVV10 single point of a slab in our DFT code, 3 runs (36 to 72 atoms): 33 to 238 s each on 16 vCPUs (AMD EPYC, Intel Xeon)."]}